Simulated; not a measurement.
{"formula": "GdPaRh2", "space_group": "P2_1/m", "property": "plasma frequency and Fermi velocity", "method": {"name": "r²SCAN", "program": "The DFT code and BoltzTraP2 26.3.1", "known_error": "In our tests on 28 metals, its plasma frequencies missed the measured ones by 13% in the median and were mostly too high, most of all in the magnets Fe and FeSn, at 1.7 and 2.6 times the measured."}, "notes": ["BoltzTraP2 interpolated the bands from 834 irreducible k-points. The sums over the Fermi surface are at 300 K, without spin–orbit coupling. The plasma frequency is Drude's, unscreened. All electrons are taken to have one mean free path λ, which isn't calculated. Correlations that make electrons heavier are left out.", "In reality an actinide's 5f bands are much changed by spin–orbit coupling and by correlation, which are left out, so these figures are only a rough guide wherever those bands reach the Fermi level.", "These are the figures of the magnetic order that is given, and can change much with that order.", "The remaining notes are on the crystal's structure and ground state.", "Few compounds of Pa have been made, so a missing competing phase is likelier than usual.", "DFT can miss strong correlation in the 5f bands of protactinium, so the real states at the Fermi level may be quite different.", "r²SCAN can choose the wrong magnetic order in a metal."], "caution": "The crystal's structure or ground state is in some doubt; see the notes after the results.", "values": {"plasma_frequency_eV": 3.15, "rms_fermi_velocity_1e5_m_per_s": 3.62, "resistivity_times_mean_free_path_1e-16_ohm_m2": 19.2, "lowest_plasma_frequency_eV": 2.9, "highest_plasma_frequency_eV": 3.36, "resistivity_times_mean_free_path_along_best_axis_1e-16_ohm_m2": 16.8, "resistivity_times_mean_free_path_along_worst_axis_1e-16_ohm_m2": 22.7}, "structure": {"cell": {"a": 6.002, "b": 3.973, "c": 7.653, "beta": 108.85}, "sites": [["Gd", "2e", 0.2269, 0.25, 0.4355], ["Pa", "2e", 0.2197, 0.25, 0.9285], ["Rh", "2e", 0.6811, 0.25, 0.2642], ["Rh", "2e", 0.7059, 0.25, 0.8259]], "relaxed_in": "r²SCAN", "starting_structure": "a guess, made by putting other elements into another crystal's structure, and relaxing or resizing it with learned potentials"}, "ground_state": {"method": "r²SCAN", "program": "dft", "energy_above_hull_meV_per_atom": 0, "magnetic_order": "antiferromagnetic", "kind_of_order_is_decided_in_this_method": false}, "notes_on_the_results": {"notes": ["The plasma frequency is 3.36 eV at 4° from a, 3.17 along b and 2.90 at 4° from the normal to the ab plane, with a root mean square of 3.15. On their own k-mesh, these sums have 0.62 states per eV and atom at the Fermi level.", "The resistivity times λ is 16.8 × 10⁻¹⁶ Ω m² at 7° from a, 18.9 along b and 22.7 at 7° from the normal to the ab plane, with a harmonic mean of 19.2.", "The remaining notes are on the crystal's structure and ground state.", "The magnetic order is undecided, since the lowest states are too close to rank with confidence."]}, "run_times": {"this_property": ["r²SCAN single point with band energies, 6 runs (8 atoms, 528 k-points, spin-polarised): from 43 s to 2.6 min (both of those: bands at 320 k-points) on 16 vCPUs, summing to 8.4 min.", "BoltzTraP2, band interpolation and Boltzmann transport, 3 runs (8 atoms, 10 bands): from 4 s (118 irreducible k-points) to 6 s (834 irreducible k-points) on 4 vCPUs (AMD EPYC), summing to 15 s.", "Together these used 2.3 vCPU-hours."]}}